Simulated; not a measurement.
{"reaction": "Ga(NH2)F2 + NH3 → Ga(NH2)2F + HF", "what": "Protolysis in the gas: the NH2 of NH3 takes the place of F on Ga, and that leaves with its H.", "about": "One reaction of two uncharged molecules in the gas. The first is a precursor for atomic layer or chemical vapour deposition, a fragment of one or the product of its earlier exchanges, and the other a co-reactant, etchant, by-product or radical that it may meet. Such reactions run where doses overlap, and are only analogues of those on a surface. The reaction was listed by rule, so the same pair may react faster in another way, and its molecules may never have been made. Each is taken as a monomer, though some, such as BH3 and many of Al's, dimerise. Formulas show which atoms are joined, and no multiple bonds.", "method": {"program": "PySCF 2.15.1, in Gaussian basis sets with density fitting. Elements beyond Kr have scalar-relativistic core potentials, and lighter ones no relativity.", "search": "The learned potential OrbMol-v2 searched each molecule's shapes, conformers and spins. It sought the path from random guesses with the bonds half made, and by drawing the free molecules together, and followed each saddle down on both sides. Isomers of one complex are taken to interconvert freely.", "structures": "The lowest few forms of each molecule and the lowest path's saddles were relaxed in ωB97X-D3(BJ), in def2-TZVP with def2-SVP on C and H. So were that path's intermediates, and the reactants' complex and the deepest one where the potential binds them by over 34 kJ/mol, in one whole spin. That functional also gave the harmonic vibrations (by finite differences), the dipoles, the Mayer bond orders and the Hirshfeld charges, whose free atoms are spherical, spin-restricted Hartree–Fock ones.", "energies": "Single points on those structures in def2-TZVPD, with no counterpoise correction. ωB97M-V is the main method, and each molecule has the spin that is lowest in it. Open shells are unrestricted, and so is a singlet saddle, pair's complex or molecule with a partly filled d shell, where ωB97X-D3(BJ) finds that lower. Those states were tested for stability only in that functional, from which the others start. The d⁰ molecules of Cr, Ru and Os were tested too, unless a doubt says otherwise, but are taken as open shells only where all four functionals prefer that by 8 kJ/mol or more, since exact exchange favours it. Other singlet molecules are restricted and untested. r²SCAN has no exact exchange, and usually puts barriers too low. Spin–orbit coupling is left out, but for the levels of free O, OH and halogen atoms, which are from separate first-order PBE0 runs in our DFT code.", "CCSD(T)": "On restricted Hartree–Fock orbitals with a frozen core, in def2-TZVPP, plus MP2's change on going to def2-QZVPP. It isn't extrapolated to a complete basis. Transition metals' outer s and p shells, and the d shells of Ga to Br and In to I, are correlated in these valence bases with no counterpoise correction, which overbinds their saddles and complexes (by up to 26 kJ/mol, or 39%, in a few tests in MP2).", "thermal_terms": "Ideal gases at 1 bar, of rigid rotors with unscaled harmonic vibrations, each in one conformer. The entropy of modes under about 100 cm⁻¹ is damped by Grimme's formula. All the methods share these terms.", "rates": "Transition-state theory from the free reactants over each saddle, with Eckart's tunnelling. That is in series with their meeting, as hard spheres 5 Å across, and with the products' parting, by detailed balance with such a meeting (or for a single product, with its falling apart at kT/h). They're forward rates, in the limit of high pressure, with any complex in a steady state. An error of 10 kJ/mol changes one eightfold at 300 °C. The shared entropies' error can be tenfold too, and isn't in the spread."}, "known_errors": ["Against measurements on small molecules, ωB97M-V missed three of our five marks. Its reaction enthalpies are off by 7 kJ/mol on average (8%) in 27 cases with no transition metal, which passed, and by 20 (24%) in 14 with one, which missed. Its 16 rates of abstraction are off threefold on average, which passed. Its 12 other rates are off twentyfold, and their changes between like cases by 106%, which missed. The worst are its only two of transition metals: Ti(NMe2)4 with NH3 is ten million times too slow, for no known reason, and Fe(CO)4 with H2, which changes spin, 20,000 times too fast. Its 20 activation energies are off by 7 kJ/mol (42%), which missed. In that order CCSD(T), which lacks that Ti case, is off by 6%, 16%, elevenfold, eightfold and 21%. Four more cases have no calculated rate. Nearly all the rates are of silanes and germanes, and none is of Mo, W, Ru, Rh or Ir, nor of an exchange between centres, a silylation, an addition to an oxo or a transfer of O.", "In 47 random cases with a rate, most of them small, a separate search from other random starts gave one over ten times higher in 1 (2%), by 300,000 times, and over ten times lower in 2.", "DFT refines only the potential's lowest saddle for a stage, unless that fails. "], "molecules": {"Ga(NH2)F2": {"spin": "singlet", "reacting_bonds": ["Ga–F 1.74 Å, order 1.01"], "charges_e": ["Ga +0.72"], "dipole_D": 3.28, "symmetry_number": 2}, "NH3": {"spin": "singlet", "reacting_bonds": ["H–N 1.01 Å, order 1.00"], "dipole_D": 1.7, "symmetry_number": 3}, "Ga(NH2)2F": {"spin": "singlet", "reacting_bonds": ["Ga–N 1.80 Å, order 1.21"], "charges_e": ["Ga +0.63"], "dipole_D": 3.01, "symmetry_number": 1}, "HF": {"spin": "singlet", "reacting_bonds": ["H–F 0.93 Å, order 0.97"], "dipole_D": 1.9, "symmetry_number": 1}}, "reaction_enthalpy_at_298_K_kJ_mol": {"ωB97M-V": 42.6, "PW6B95-D3(BJ)": 45.0, "PBE0-D3(BJ)": 40.9, "r²SCAN-D4": 47.6, "CCSD(T)": 37.3, "range": "10.3 kJ/mol, 24% of their mean size", "signs": "agree"}, "of_which_zero_point_kJ_mol": -5.8, "reaction_entropy_at_298_K_J_mol_K": 8.0, "ωB97M-V_reaction_free_energy_at_1_bar_kJ_mol": {"100 °C": 39.7, "200 °C": 38.7, "300 °C": 37.5, "400 °C": 36.1}, "paths": [{"whole_spin": "singlet", "tries": 72, "path": "The lowest found. A lower one may exist.", "stages": [{"no_barrier": "On the potential the free products can fall together into the reactants' complex with no barrier. ωB97X-D3(BJ) single points at 18 places on that approach, from +0 to -186 kJ/mol over those molecules in their lowest spins, show none over 4 kJ/mol, though one between two of them wouldn't show, and that functional and basis tend to bind more than ωB97M-V does."}], "lowest_complexes_found": [{"what": "the reactants' complex", "enthalpy_over_the_free_reactants_at_298_K_kJ_mol": {"ωB97M-V": -118.6, "PW6B95-D3(BJ)": -114.2, "PBE0-D3(BJ)": -119.6, "r²SCAN-D4": -123.3, "range": "9.1 kJ/mol, 8% of their mean size", "signs": "agree"}, "entropy_at_298_K_J_mol_K": -137.9, "parting": ["Ga–F 1.78 Å, order 0.93", "H–N 1.02 Å, order 0.97"], "forming": ["Ga–N 2.08 Å, order 0.52", "H–F 2.69 Å, order 0.00"], "charge_on_the_first_reactants_atoms_e": -0.33}]}], "rates": {"no_saddle": "The methods enter only by the reaction's free energy, so their agreement says nothing of the rate's error.", "°C": [100, 200, 300, 400], "log10_rate_constant_cm3_per_molecule_and_s": {"ωB97M-V": [-14.8, -13.5, -12.6, -11.9], "PW6B95-D3(BJ)": [-15.2, -13.8, -12.8, -12.1], "PBE0-D3(BJ)": [-14.6, -13.3, -12.4, -11.8], "r²SCAN-D4": [-15.5, -14.0, -13.1, -12.3], "CCSD(T)": [-14.1, -12.9, -12.1, -11.5], "range": [1.4, 1.1, 1.0, 0.8]}, "ωB97M-V_log10_chance_per_collision": [-5.6, -4.3, -3.4, -2.8], "ωB97M-V_limited_at_300_°C_by": "the products' parting, so this is only a ceiling, and the need to line up can make the real rate far lower"}, "doubts": ["Some of these results are doubtful; see the notes after them."], "notes_on_the_results": {"doubts": ["At 100 °C and 1 bar a complex's free energy in ωB97M-V is 67 kJ/mol under both the free reactants' and the products'. So once collisions have cooled it the pair can be held there, and the products may come far more slowly than this rate, which counts only free reactants."]}, "run_times": ["search over shapes, conformers and spins, with the learned potential OrbMol-v2, 4 runs (2 to 8 atoms): 12 to 29 s each on 4 vCPUs (AMD EPYC).", "ωB97X-D3(BJ) relaxations and vibrations, and single points in four functionals, in PySCF, 2 runs (6 to 8 atoms): 124 to 173 s each on 8 vCPUs (AMD EPYC).", "ωB97X-D3(BJ) relaxations and vibrations, and single points in four functionals, in PySCF, 2 runs (2 to 4 atoms): 10 to 16 s each on 4 vCPUs (AMD EPYC).", "search for a reaction's path, with the learned potential OrbMol-v2 (10 atoms): 394 s on 16 vCPUs (AMD EPYC).", "ωB97X-D3(BJ) single points along a path, in PySCF (10 atoms): 86 s on 8 vCPUs (AMD EPYC).", "ωB97X-D3(BJ) relaxation of a complex, its vibrations, and single points in four functionals, in PySCF (10 atoms): 232 s on 8 vCPUs (AMD EPYC).", "CCSD(T) in a triple-zeta basis, and MP2 in that and a quadruple-zeta one, in PySCF, 2 runs (6 to 8 atoms): 94 to 135 s each on 8 vCPUs (AMD EPYC).", "CCSD(T) in a triple-zeta basis, and MP2 in that and a quadruple-zeta one, in PySCF, 2 runs (2 to 4 atoms): 4 to 8 s each on 4 vCPUs (AMD EPYC)."]}